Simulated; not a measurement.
{"formula": "CuZr2Se4", "space_group": "Fd-3m", "property": "orbital make-up of the electronic states", "method": {"name": "r²SCAN, with Löwdin's projections of the states", "program": "our DFT code", "known_error": "In our tests on 61 crystals, our DFT code and VASP agreed within 0.05 eV on a centre and 1 point on a share nine times in ten, but another choice of orbitals often changes a share by 10 to 60% of itself, and typically moves a centre by 0.1 eV, or by 0.3 for an early metal's d and 0.7 for a metal's p."}, "notes": ["Our DFT code projects the states on free atoms' orbitals, made orthogonal by Löwdin's method, and our own script averages over energy, so counts and shares are approximate.", "A shell's centre is the mean energy of the middle 80% of its filled states, over all its element's atoms, and its marks are the means around their 10% and 90% points. Its count includes its share of the bonds, so a formally empty shell has one too.", "Energies are from the Fermi level, and states are counted down to −12 eV, or −17 for Zr 4d and Se 4p. A shell may have gaps between its marks, so its centre is a mean and needn't be a level. Weight in a distant band can pull a mark far out, and the centre too.", "Densities of states are of both spins, and are converged to about 5%, except beside narrow peaks and in dips. Those at the Fermi level are averaged over about 0.1 eV, so beside a steep edge they take in its tail.", "The rest of the states lies in shells that aren't named, such as most elements' outer s, or in no orbital, as between the atoms. Most metals' empty p shells aren't projected on, so their neighbours' counts and shares take in part of that weight.", "These states are calculated without spin–orbit coupling, which would split Se 4p."], "values": {"filled_shells": {"Cu 3d": {"electrons_per_atom": 9.7, "centre_eV": -2.66, "lower_mark_eV": -4.5, "upper_mark_eV": -1.7}, "Zr 4d": {"electrons_per_atom": 2.8, "centre_eV": null, "lower_mark_eV": null, "upper_mark_eV": -0.6}, "Se 4p": {"electrons_per_atom": 4.6, "centre_eV": -4.07, "lower_mark_eV": -5.7, "upper_mark_eV": -2.1}}, "states_at_the_fermi_level_per_eV_per_atom": 0.46, "mean_states_per_eV_per_atom_in_ranges_from_the_fermi_level": {"−1.5 to 0 eV": 0.18, "−0.3 to 0 eV": 0.31, "0 to 0.3 eV": 0.62, "0 to 1.5 eV": 0.62}, "shares_at_the_fermi_level_percent": {"Zr 4d": 79, "Se 4p": 13, "Cu 3d": 2, "the rest": 7}, "states_at_the_fermi_level_per_eV_per_atom_of_its_element": {"Cu 3d": 0.058, "Zr 4d": 1.27, "Se 4p": 0.1}}, "structure": {"origin_choice": 2, "cell": {"a": 10.904}, "sites": [["Cu", "8a", 0.125, 0.125, 0.125], ["Zr", "16d", 0.5, 0.5, 0.5], ["Se", "32e", 0.2513, 0.2513, 0.2513]], "relaxed_in": "r²SCAN", "starting_structure": "a guess, made by putting other elements into another crystal's structure, and relaxing or resizing it with learned potentials"}, "ground_state": {"method": "r²SCAN", "program": "our DFT code", "energy_above_hull_meV_per_atom": 54, "magnetic_order": "none"}, "notes_on_the_results": {"notes": ["Part of Zr 4d lies far down, among the s bands, which pull its lower mark down to −9.5 eV, and can pull its centre too, which comes out at −3.73 eV, so neither is given as a value.", "Within 1.5 eV of the Fermi level the density of states, per eV and atom and averaged over about 0.1 eV, is highest (0.78) at +1.35 eV. Within 1.5 eV of the Fermi level it is lowest (0.027) at −0.80 eV."]}, "run_times": {"this_property": ["Our DFT code, r²SCAN single point with density of states (14 atoms, 6×6×6 k-mesh, 11×11×11 k-mesh for the density of states): 20 s on 16 vCPUs (AMD EPYC)."]}}